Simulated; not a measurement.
{"material": "P4/nmm TmOI(001) on R-3 Ba₂BiSbO₆(01-12)", "family": "junctions of semiconductors and insulators", "design": {"substrate": "Ba2BiSbO6", "film": "TmOI", "fit": 1}, "method": "One abrupt interface between two stoichiometric slabs in vacuum, at 0 K, with the film strained to the substrate. Indices are on the axes of each space group's standard setting. Each crystal was relaxed beforehand in r²SCAN+rVV10 in VASP. The learned potential PET-MAD ranked its faces and endings, and with D3 chose the arrangement, and but for magnetic metals and some other magnets set the film's thinning and inner displacements and each slab's far face, which DFT holds as they are. r²SCAN+rVV10 in our DFT code (PAW, 480 eV, dipole correction) relaxed up to 6 Å on each side of the interface, and the same atoms of each slab alone, for up to three pairs of endings. The values are those of the pair with the highest work of separation less the cost of its two cuts, which is the potential's less what the bare slabs gain in DFT. A further search with PET-MAD and D3 then tried Ba₂BiSbO₆(01-12) with further neutral cuts. Its best pair of endings was relaxed in the same way, with its next if that was within 0.5 J/m², unless the potential put them over 1.5 J/m² behind the first search's best. They're ranked against single points of the first search's leading pair on that build, whose relaxed bare film they use where they share it. In that ranking the cuts' costs are from the bare slabs' DFT energies. Any lead of under 0.4 J/m² then counts as a tie, as does one against a further pair that rests on the cost of a slab whose two faces are unlike. Band edges are those of the unstrained bulk crystals in HSE06, plus any spin–orbit shift, lined up by the atoms' potentials in each slab's middle, and followed to the interface along any field there. The spin–orbit shifts of Ba₂BiSbO₆ are HSE06's own, on that build. They're how far the whole zone's edges move, against the mean potential, when the coupling is turned on. The spin–orbit shifts of TmOI are from r²SCAN in VASP.", "check_against_measurements": {"summary": "The valence offsets were compared with published measurements on 103 pairs, whatever face was measured, and the conduction offsets on 40, many of them derived from measured gaps. They were 0.91 and 0.93 eV off (root mean square). Half of the valence offsets were within 0.38 eV, but 19 missed by over 1 eV, and the worst by 3.9 eV. Sorted afterwards, those with a face that is said to be made neutral by a partly filled plane, or with a warning of a field, did no better than predicting no change, and those with a gap of over 6 eV were about 1.2 eV off. The work and the dipole are unchecked. About a fifth of the library was added after this comparison: most of its magnets, ordered alloys and semimetals, every crystal of over 24 atoms, and those with Pr, Nd or a noble gas.", "properties": {"valence offset": {"bar": "missed, with a mean error in a change of 0.92 eV, against a bar of 0.35 and 1.76 for predicting no change", "least_change_taken_as_resolved": "0.95 eV"}, "conduction offset": {"bar": "missed, with a mean error in a change of 0.70 eV, against a bar of 0.35 and 1.42 for predicting no change", "least_change_taken_as_resolved": "0.95 eV"}}}, "warnings": ["Nothing tests how far the two crystals would react in time, or whether this interface could be grown. Other faces, endings or oxygen contents can give very different values."], "caution": "Some of these results are doubtful; see the notes after them.", "substrate": {"formula": "Ba2BiSbO6", "space_group": "R-3", "lattice_lengths_A": [6.066, 6.066, 14.669], "face": "(01-12)", "cells_in_the_ending": 1, "outer_planes_before_relaxing": "BiSbO₂, O₂ at 0.4 Å, Ba₂O at 2.3 Å, O at 2.5 Å", "on_the_relaxed_bare_face": "each element's outermost atom lies at a depth of 0.0 Å for Bi, 0.1 Å for O, 0.3 Å for Sb and 2.1 Å for Ba", "hse06_gap_eV": 2.59, "r2scan_rvv10_gap_without_spin_orbit_coupling_eV": 2.34, "spin_orbit_coupling_included": true, "bare_ionisation_energy_eV": 5.33, "bare_electron_affinity_eV": 2.74}, "film": {"formula": "TmOI", "space_group": "P4/nmm", "lattice_lengths_A": null, "face": "(001)", "cells_in_the_ending": 1, "outer_planes_before_relaxing": "I, Tm at 1.9 Å, O₂ at 3.0 Å", "on_the_relaxed_bare_face": "each element's outermost atom lies at a depth of 0.0 Å for I, 1.9 Å for Tm and 3.0 Å for O", "note": "The lattice lengths are the unstrained crystal's, and the bare levels the strained film's.", "hse06_gap_eV": 4.01, "r2scan_rvv10_gap_without_spin_orbit_coupling_eV": 3.69, "spin_orbit_coupling_included": true, "bare_ionisation_energy_eV": 6.4, "bare_electron_affinity_eV": 2.39}, "fit": null, "values": {"valence_offset_eV": -1.32, "conduction_offset_eV": 0.09, "work_of_separation_J_per_m2": 0.3, "shortest_distance_across_A": 3.49, "interface_dipole_eV": -0.25, "alignment": "between types I and II, as the two conduction edges are nearly level"}, "standard_errors": {"work_of_separation_J_per_m2": 0.03, "valence_offset_eV": 0.96, "conduction_offset_eV": 0.96, "interface_dipole_eV": 0.19, "shortest_distance_across_A": 0.11}, "definitions": {"valence_offset_eV": "The film's valence edge less the substrate's.", "conduction_offset_eV": "The film's conduction edge less the substrate's.", "work_of_separation_J_per_m2": "The energy to part the interface into two relaxed slabs, with the film still strained.", "shortest_distance_across_A": "The shortest distance between an atom of the substrate and one of the film.", "interface_dipole_eV": "How far joining raises the film's levels against the substrate's, from where a common vacuum level puts them.", "standard_errors": "Rough allowances for tied endings, a field in a slab, charge in r²SCAN's bands or a semimetal's gap on the k-mesh. They aren't statistical, and leave out the method's own error."}, "search": ["the learned potential PET-MAD, with D3's dispersion, relaxed 32 placings of 2 pairs of endings in its first search and 32 more in its further one, and has a work of separation of 0.31 J/m² for the reported placing", "Ba₂BiSbO₆ ends, before relaxing and in one cell of its face, in BiSbO₂, O₂ at 0.4 Å, Ba₂O at 2.3 Å, O at 2.5 Å", "TmOI ends, before relaxing and in one cell of its face, in I, Tm at 1.9 Å, O₂ at 3.0 Å", "the potential has no spin, and was given Y in place of Tm"], "other_endings": ["in the same DFT with Ba₂BiSbO₆ ending in Ba₂O, O at 0.3 Å, BiSbO₂ at 2.2 Å, O₂ at 2.5 Å, which ranks 0.03 J/m² behind: valence offset −3.23 eV, conduction offset −1.82 eV, dipole +0.05 eV and work of separation 0.28 J/m², with a bare ionisation energy of 3.12 eV for Ba₂BiSbO₆ and I–O nearest across (its joined cell's furthest atom, of Ba, moved 0.22 Å; less sure, for a field in a slab)", "in the same functional, on the earlier build, with Ba₂BiSbO₆ ending in BaO, BiSbO₂ at 2.0 Å, O₂ at 2.3 Å (the cut goes through a plane of Ba₂O₂, and leaves it partly filled, with BaO), which ranks 0.24 J/m² behind: valence offset −2.40 eV, conduction offset −0.98 eV, dipole +0.12 eV and work of separation 0.24 J/m², with a bare ionisation energy of 3.91 eV for Ba₂BiSbO₆ and I–O nearest across (its joined cell's furthest atom, of Ba, moved 0.56 Å)", "in the same functional, on the earlier build, with Ba₂BiSbO₆ ending in BaO, BiSbO₂ at 2.0 Å, O₂ at 2.3 Å (the cut goes through a plane of Ba₂O₂, and leaves it partly filled, with BaO), in a second arrangement of those planes, which ranks 0.26 J/m² behind: valence offset −2.52 eV, conduction offset −1.11 eV, dipole +0.02 eV and work of separation 0.24 J/m², with a bare ionisation energy of 3.88 eV for Ba₂BiSbO₆ and I–O nearest across (its joined cell's furthest atom, of Ba, moved 0.52 Å)"], "bonding": "shortest distance across 3.49 Å (I–Sb, the film's atom first); contacts within 1.17 times their covalent radii and 0.7 Å of both atoms' shortest: none", "structure": {"cell_A": [[6.014, 6.066, 0.0], [-6.014, 6.066, 0.0], [0.0, 0.0, 51.2]], "symbols": "O Ba Ba O O O Bi Sb O O O Ba Ba O O O Bi Sb O O O Ba Ba O O O Bi Sb O O O Ba Ba O O O Bi Sb O O O Ba Ba O O O Bi Sb O O O Ba Ba O O O Bi Sb O O O Ba Ba O O O Bi Sb O O O Ba Ba O O O Bi Sb O O O Ba Ba O O O Bi Sb O O O Ba Ba O O O Bi Sb O O I Tm O O Tm I I Tm O O Tm I I Tm O O Tm I I Tm O O Tm I I Tm O O Tm I I Tm O O Tm I I Tm O O Tm I I Tm O O Tm I I Tm O O Tm I I Tm O O Tm I", "substrate_atoms": 100, "positions_from_the_learned_potential_A": [[-0.14, 6.38, 6.57], [-3.4, 6.19, 6.77], [-0.36, 9.02, 6.77], [-3.19, 8.84, 6.77], [3.89, 4.72, 8.53], [1.12, 4.18, 8.57], [-0.27, 6.07, 8.74], [2.77, 3.06, 8.74], [-1.57, 8.02, 8.92], [-4.36, 7.47, 8.94], [2.76, 3.32, 10.73], [-0.16, 9.12, 10.98], [-3.22, 6.06, 11.0], [-0.15, 11.84, 11.18], [1.1, 1.54, 12.9], [-1.7, 7.32, 12.93], [2.85, 3.03, 13.12], [-0.16, 6.07, 13.12], [1.39, 4.82, 13.3], [-1.41, 10.59, 13.33], [-0.15, 6.35, 15.09], [-3.13, 6.07, 15.24], [-0.14, 9.1, 15.26], [-3.11, 8.81, 15.41], [4.16, 4.57, 17.17], [1.36, 4.28, 17.2], [-0.1, 6.07, 17.39], [2.9, 3.03, 17.39], [-1.56, 7.85, 17.57], [-4.37, 7.56, 17.6], [2.91, 3.32, 19.36], [-0.07, 9.1, 19.52], [-3.09, 6.07, 19.53], [-0.06, 11.84, 19.68], [1.21, 1.54, 21.44], [-1.6, 7.32, 21.47], [2.96, 3.06, 21.63], [-0.05, 6.07, 21.68], [1.5, 4.84, 21.84], [-1.29, 10.6, 21.88], [-0.05, 6.31, 23.76], [-3.02, 6.08, 23.86], [-0.01, 9.12, 23.87], [-3.08, 8.83, 23.78], [4.35, 4.44, 25.59], [1.6, 4.46, 25.6], [-0.03, 0.08, 25.99], [2.97, 3.05, 25.69], [-1.65, 7.74, 25.85], [1.57, 1.69, 25.89], [-0.14, 0.31, 6.57], [2.61, 6.19, 6.77], [-0.36, 2.96, 6.77], [2.83, 8.84, 6.77], [-2.13, 4.72, 8.53], [1.12, 10.24, 8.57], [5.74, 6.07, 8.74], [2.77, 9.12, 8.74], [-1.57, 1.96, 8.92], [1.66, 7.47, 8.94], [-3.25, 3.32, 10.73], [-0.16, 3.05, 10.98], [2.79, 6.06, 11.0], [-0.15, 5.77, 11.18], [1.1, 7.6, 12.9], [4.31, 7.32, 12.93], [2.85, 9.1, 13.12], [5.86, 6.07, 13.12], [-4.62, 4.82, 13.3], [-1.41, 4.53, 13.33], [-0.15, 0.29, 15.09], [2.89, 6.07, 15.24], [-0.14, 3.03, 15.26], [2.9, 8.81, 15.41], [-1.85, 4.57, 17.17], [1.36, 10.35, 17.2], [5.91, 6.07, 17.39], [2.9, 9.1, 17.39], [-1.56, 1.78, 17.57], [1.65, 7.56, 17.6], [-3.11, 3.32, 19.36], [-0.07, 3.03, 19.52], [2.92, 6.07, 19.53], [-0.06, 5.78, 19.68], [1.21, 7.6, 21.44], [4.42, 7.32, 21.47], [2.95, 9.13, 21.63], [5.96, 6.07, 21.68], [-4.51, 4.84, 21.84], [-1.3, 4.54, 21.87], [-0.03, 0.24, 23.76], [2.99, 6.11, 23.85], [-0.03, 3.06, 23.86], [2.95, 8.89, 23.81], [-1.65, 4.44, 25.65], [1.59, 10.51, 25.66], [-0.02, 6.13, 25.99], [2.98, 9.11, 25.74], [-1.63, 1.67, 25.85], [1.59, 7.72, 25.88], [1.9, 6.63, 44.63], [-0.51, 7.85, 42.7], [1.29, 8.45, 41.57], [0.09, 6.03, 41.58], [1.9, 6.63, 40.45], [-0.51, 7.84, 38.55], [1.89, 6.63, 35.27], [-0.51, 7.85, 33.35], [1.29, 8.45, 32.21], [0.09, 6.02, 32.23], [1.89, 6.63, 31.11], [-0.51, 7.85, 29.19], [-1.71, 5.42, 44.63], [-4.12, 6.63, 42.7], [-2.31, 7.24, 41.57], [-3.52, 4.81, 41.58], [-1.71, 5.42, 40.45], [-4.12, 6.63, 38.55], [-1.71, 5.42, 35.27], [-4.12, 6.63, 33.35], [-2.32, 7.24, 32.22], [-3.52, 4.81, 32.23], [-1.71, 5.42, 31.11], [-4.11, 6.62, 29.18], [-2.91, 9.06, 44.63], [0.69, 4.21, 42.7], [2.5, 4.81, 41.57], [1.29, 2.39, 41.58], [-2.92, 9.06, 40.45], [0.69, 4.2, 38.55], [-2.92, 9.06, 35.27], [0.69, 4.2, 33.35], [2.49, 4.81, 32.21], [1.29, 2.38, 32.23], [-2.92, 9.06, 31.11], [0.69, 4.19, 29.16], [-0.51, 1.78, 44.63], [-2.91, 2.99, 42.7], [-1.11, 3.6, 41.57], [3.7, 7.24, 41.58], [-0.51, 1.78, 40.45], [-2.92, 2.99, 38.55], [-0.51, 1.78, 35.27], [-2.92, 2.99, 33.35], [-1.11, 3.6, 32.21], [3.7, 7.24, 32.22], [-0.51, 1.78, 31.1], [-2.92, 3.0, 29.14], [0.69, 10.27, 44.63], [4.3, 5.42, 42.7], [-5.92, 6.03, 41.57], [-1.11, 9.67, 41.58], [0.69, 10.27, 40.45], [4.3, 5.42, 38.55], [0.69, 10.27, 35.27], [4.3, 5.42, 33.35], [-5.93, 6.02, 32.22], [-1.11, 9.67, 32.23], [0.69, 10.28, 31.11], [4.28, 5.41, 29.17]], "relaxed_positions_A": [[-0.14, 6.38, 6.57], [-3.4, 6.19, 6.77], [-0.36, 9.02, 6.77], [-3.19, 8.84, 6.77], [3.89, 4.72, 8.53], [1.12, 4.18, 8.57], [-0.27, 6.07, 8.74], [2.77, 3.06, 8.74], [-1.57, 8.02, 8.92], [-4.36, 7.47, 8.94], [2.76, 3.32, 10.73], [-0.16, 9.12, 10.98], [-3.22, 6.06, 11.0], [-0.15, 11.84, 11.18], [1.1, 1.54, 12.9], [-1.7, 7.32, 12.93], [2.85, 3.03, 13.12], [-0.16, 6.07, 13.12], [1.39, 4.82, 13.3], [-1.41, 10.59, 13.33], [-0.15, 6.35, 15.09], [-3.13, 6.07, 15.24], [-0.14, 9.1, 15.26], [-3.11, 8.81, 15.41], [4.16, 4.57, 17.17], [1.36, 4.28, 17.2], [-0.1, 6.07, 17.39], [2.9, 3.03, 17.39], [-1.56, 7.85, 17.57], [-4.37, 7.56, 17.6], [2.91, 3.32, 19.36], [-0.07, 9.1, 19.52], [-3.09, 6.07, 19.53], [-0.06, 11.84, 19.68], [1.21, 1.54, 21.44], [-1.6, 7.32, 21.47], [2.96, 3.06, 21.61], [-0.06, 6.07, 21.67], [1.47, 4.83, 21.86], [-1.31, 10.63, 21.9], [-0.05, 6.31, 23.79], [-3.03, 6.09, 23.85], [-0.02, 9.14, 23.86], [-3.08, 8.86, 23.77], [4.35, 4.46, 25.59], [1.6, 4.47, 25.59], [-0.03, 0.09, 25.97], [2.97, 3.06, 25.67], [-1.65, 7.76, 25.85], [1.56, 1.7, 25.89], [-0.14, 0.31, 6.57], [2.61, 6.19, 6.77], [-0.36, 2.96, 6.77], [2.83, 8.84, 6.77], [-2.13, 4.72, 8.53], [1.12, 10.24, 8.57], [5.74, 6.07, 8.74], [2.77, 9.12, 8.74], [-1.57, 1.96, 8.92], [1.66, 7.47, 8.94], [-3.25, 3.32, 10.73], [-0.16, 3.05, 10.98], [2.79, 6.06, 11.0], [-0.15, 5.77, 11.18], [1.1, 7.6, 12.9], [4.31, 7.32, 12.93], [2.85, 9.1, 13.12], [5.86, 6.07, 13.12], [-4.62, 4.82, 13.3], [-1.41, 4.53, 13.33], [-0.15, 0.29, 15.09], [2.89, 6.07, 15.24], [-0.14, 3.03, 15.26], [2.9, 8.81, 15.41], [-1.85, 4.57, 17.17], [1.36, 10.35, 17.2], [5.91, 6.07, 17.39], [2.9, 9.1, 17.39], [-1.56, 1.78, 17.57], [1.65, 7.56, 17.6], [-3.11, 3.32, 19.36], [-0.07, 3.03, 19.52], [2.92, 6.07, 19.53], [-0.06, 5.78, 19.68], [1.21, 7.6, 21.44], [4.42, 7.32, 21.47], [2.95, 9.13, 21.62], [5.96, 6.07, 21.67], [-4.53, 4.83, 21.86], [-1.32, 4.57, 21.89], [-0.03, 0.24, 23.79], [2.99, 6.11, 23.83], [-0.03, 3.07, 23.85], [2.94, 8.89, 23.79], [-1.67, 4.46, 25.63], [1.59, 10.51, 25.66], [-0.02, 6.14, 25.97], [2.98, 9.11, 25.71], [-1.62, 1.69, 25.86], [1.6, 7.73, 25.9], [1.89, 6.64, 44.56], [-0.51, 7.85, 42.63], [1.29, 8.45, 41.5], [0.09, 6.03, 41.51], [1.89, 6.63, 40.38], [-0.52, 7.84, 38.47], [1.89, 6.63, 35.19], [-0.51, 7.85, 33.31], [1.29, 8.45, 32.2], [0.09, 6.02, 32.21], [1.88, 6.63, 31.1], [-0.51, 7.87, 29.23], [-1.72, 5.42, 44.56], [-4.12, 6.64, 42.63], [-2.32, 7.24, 41.5], [-3.52, 4.81, 41.51], [-1.72, 5.42, 40.38], [-4.12, 6.63, 38.47], [-1.72, 5.42, 35.19], [-4.12, 6.63, 33.31], [-2.32, 7.24, 32.21], [-3.52, 4.81, 32.21], [-1.72, 5.42, 31.11], [-4.1, 6.62, 29.22], [-2.92, 9.06, 44.56], [0.69, 4.21, 42.63], [2.49, 4.81, 41.5], [1.29, 2.39, 41.51], [-2.92, 9.06, 40.38], [0.69, 4.2, 38.47], [-2.92, 9.06, 35.19], [0.69, 4.2, 33.31], [2.49, 4.81, 32.2], [1.29, 2.38, 32.21], [-2.92, 9.06, 31.11], [0.68, 4.18, 29.2], [-0.51, 1.78, 44.56], [-2.92, 3.0, 42.63], [-1.12, 3.6, 41.5], [3.7, 7.24, 41.51], [-0.51, 1.78, 40.38], [-2.92, 2.99, 38.47], [-0.52, 1.78, 35.19], [-2.92, 2.99, 33.3], [-1.12, 3.6, 32.19], [3.69, 7.24, 32.2], [-0.51, 1.78, 31.1], [-2.92, 3.0, 29.2], [0.69, 10.27, 44.56], [4.3, 5.42, 42.63], [-5.93, 6.03, 41.5], [-1.12, 9.67, 41.51], [0.69, 10.27, 40.38], [4.3, 5.42, 38.47], [0.69, 10.27, 35.19], [4.29, 5.42, 33.3], [-5.93, 6.03, 32.2], [-1.12, 9.67, 32.21], [0.69, 10.28, 31.11], [4.27, 5.42, 29.21]], "largest_force_eV_per_A": 0.047}, "notes_on_the_results": {"warnings": ["The slab of Ba₂BiSbO₆ carries a field, by which its levels are put 0.16 eV lower at the interface than in its middle. The values are less sure for that.", "In the slab of TmOI, the elements' potentials have shifted from the bulk's by amounts that differ by 0.28 eV, and their mean places its edges.", "The 4f electrons of Tm are held in the core, as for a trivalent atom. The earlier build, which ran the first search's pairs and any first HSE06 run, had pslibrary's PAW files with an added f projector that was set by agreement with VASP.", "Another arrangement ties with the reported one, so its values could have come first.", "The comparison with measurements was made on an earlier build than this pair's runs, and wasn't repeated on theirs.", "The comparison with measurements had no search of the whole zone, and took every spin–orbit shift from r²SCAN, so it doesn't test how the edges of Ba₂BiSbO₆ are found here."], "why_null": "Values of lattice_lengths_A and fit that aren't known to be sound are left out."}, "run_times": ["structure search with the learned potential PET-MAD and D3 (160 atoms): 480 s on 16 vCPUs (AMD EPYC).", "r²SCAN+rVV10 potentials and edges of a bulk crystal in our DFT code, 2 runs (6 to 10 atoms): 5 to 6 s each on 16 vCPUs (AMD EPYC).", "HSE06 band edges of a bulk crystal in our DFT code (10 atoms): 11 s on 16 vCPUs (Intel Xeon).", "HSE06 band edges of a bulk crystal in our DFT code (6 atoms): 29 s on 16 vCPUs (AMD EPYC).", "r²SCAN+rVV10 relaxation of a slab in our DFT code, 5 runs (60 to 160 atoms): 55 to 1,121 s each on 16 vCPUs (AMD EPYC, Intel Xeon).", "r²SCAN+rVV10 single point of a slab in our DFT code, 5 runs (60 to 160 atoms): 120 to 829 s each on 16 vCPUs (AMD EPYC, Intel Xeon).", "structure search with the learned potential PET-MAD and D3 (160 atoms): 422 s on 16 vCPUs (AMD EPYC).", "r²SCAN+rVV10 single point of a slab in our DFT code, 3 runs (160 atoms): 232 to 1,242 s each on 32 vCPUs (Intel Xeon).", "r²SCAN+rVV10 single point of a slab in our DFT code, 3 runs (100 atoms): 181 to 311 s each on 16 vCPUs (Intel Xeon).", "r²SCAN+rVV10 single point of a slab in our DFT code (60 atoms): 105 s on 8 vCPUs (AMD EPYC).", "potentials and band edges of a bulk crystal in our DFT code, in r²SCAN+rVV10, 2 runs (6 to 10 atoms): 6 to 11 s each on 16 vCPUs (Intel Xeon).", "r²SCAN+rVV10 relaxation of a slab in our DFT code, 4 runs (100 to 160 atoms): 108 to 663 s each on 16 vCPUs (AMD EPYC, Intel Xeon).", "energies of bare slabs, with their faces cut and relaxed, in the learned potential PET-MAD with D3, 2 runs (100 atoms): 30 to 41 s each on 4 vCPUs (AMD EPYC).", "HSE06 band edges of Ba₂BiSbO₆, at listed points and over the zone, in our DFT code (10 atoms): 13 s on 16 vCPUs (AMD EPYC).", "HSE06 band edges of Ba₂BiSbO₆ over the zone, without and with spin–orbit coupling, each started from r²SCAN, in our DFT code (10 atoms): 150 s on 16 vCPUs (Intel Xeon).", "HSE06 band edges of TmOI, at listed points and over the zone, in our DFT code (6 atoms): 10 s on 16 vCPUs (AMD EPYC)."]}